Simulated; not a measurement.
{"series": "Adsorption of the hydrides of C, N, O and F on AlN(0001), with three F for every four top Al atoms", "what_changes": "the element", "about": "These values are gathered from the members' own records, and the series may have further members that aren't given here. A pair of members is compared in the methods that have both. The methods disagree on it if two put it in opposite orders, each by more than any stated margin, and it's otherwise too close to tell if one is within that margin. Signs are counted likewise. A percentage is null where the mean size is within the margin. Agreement between methods doesn't show that they're right.", "quantities": [{"quantity": "adsorption energy, in eV", "methods_and_checks": ["Plane-wave PAW DFT, with one adsorbate in a periodic slab's cell. A learned potential proposed the poses, r²SCAN+rVV10 relaxed the best, and the other functionals took its lowest structure, which they relaxed again on metals and left as it was elsewhere, so another form may be lower in them. Each value is for the lowest structure found in which the adsorbate stays whole, counted from the clean slab and the free adsorbate, and is negative for binding. A member that reacted in every start, or in effect in its lowest structure, is missing. Reactions weren't searched for and no barrier was calculated, so a member with no remark on a lower product may be only metastable too. Members can also differ in their cell, as each one's coverage shows, and unlike surfaces in their slab's thickness and in how fully they're ended."], "members": [{"member": "NH3", "note": "1.0 per nm²; N bonded to the surface's Al at 1.95 Å, hydrogen-bonded, with 4 Al–F bonds of the slab opened; its class is unchecked against measurements", "r²SCAN+rVV10": -2.81, "rev-vdW-DF2": -2.52, "RPBE-D3": -2.62, "HSE06-D3": -2.85, "ωB97M-V": -2.65}, {"member": "H2O", "note": "1.0 per nm²; O bonded to the surface's Al at 1.85 Å, hydrogen-bonded, with 3 Al–F bonds of the slab opened; its class is unchecked against measurements", "r²SCAN+rVV10": -2.35, "rev-vdW-DF2": -2.04, "RPBE-D3": -1.98, "HSE06-D3": -2.28, "ωB97M-V": -2.19}, {"member": "HF", "note": "1.0 per nm²; F bonded to the surface's Al at 1.77 Å, hydrogen-bonded, with 1 F–H bond much stretched, with 3 Al–F bonds of the slab opened; its class is unchecked against measurements; its own record has a doubt", "r²SCAN+rVV10": -1.7, "rev-vdW-DF2": -1.41, "RPBE-D3": -1.31, "HSE06-D3": -1.58, "ωB97M-V": -1.48}], "agreement": {"margin": 0.05, "all methods": {"on_each_member's_sign": {"agree": 3, "disagree": 0}, "on_each_pair's_order": {"agree": 3, "disagree": 0}}, "rev-vdW-DF2 against r²SCAN+rVV10": {"on_each_member's_sign": {"agree": 3, "disagree": 0}, "on_each_pair's_order": {"agree": 3, "disagree": 0}, "mean_difference": 0.297, "mean_absolute_difference_as_percent_of_the_mean_size": 13.0, "mean_absolute_difference_in_changes_between_members_as_percent_of_their_mean_size": 1.8}, "RPBE-D3 against r²SCAN+rVV10": {"on_each_member's_sign": {"agree": 3, "disagree": 0}, "on_each_pair's_order": {"agree": 3, "disagree": 0}, "mean_difference": 0.317, "mean_absolute_difference_as_percent_of_the_mean_size": 13.8, "mean_absolute_difference_in_changes_between_members_as_percent_of_their_mean_size": 18.0}, "HSE06-D3 against r²SCAN+rVV10": {"on_each_member's_sign": {"agree": 3, "disagree": 0}, "on_each_pair's_order": {"agree": 3, "disagree": 0}, "mean_difference": 0.05, "mean_absolute_difference_as_percent_of_the_mean_size": 3.4, "mean_absolute_difference_in_changes_between_members_as_percent_of_their_mean_size": 14.4}, "ωB97M-V against r²SCAN+rVV10": {"on_each_member's_sign": {"agree": 3, "disagree": 0}, "on_each_pair's_order": {"agree": 3, "disagree": 0}, "mean_difference": 0.18, "mean_absolute_difference_as_percent_of_the_mean_size": 7.9, "mean_absolute_difference_in_changes_between_members_as_percent_of_their_mean_size": 5.4}}}]}